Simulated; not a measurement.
{"material": "Pm-3m LaCd(110) on F-43m CuCl(110)", "family": "metals on semiconductors and insulators", "design": {"substrate": "CuCl", "film": "LaCd", "fit": 1}, "method": "One abrupt interface between two stoichiometric slabs in vacuum, at 0 K, with the film strained to the substrate. Indices are on the axes of each space group's standard setting. Each crystal was relaxed beforehand in r²SCAN+rVV10 in VASP. The learned potential PET-MAD ranked its faces and endings, and with D3 chose the arrangement, and but for magnetic metals and some other magnets set the film's thinning and inner displacements and each slab's far face, which DFT holds as they are. r²SCAN+rVV10 in our DFT code (PAW, 480 eV, dipole correction) relaxed up to 6 Å on each side of the interface, and the same atoms of each slab alone, for up to three pairs of endings. The values are those of the pair with the highest work of separation less the cost of its two cuts, which is the potential's less what the bare slabs gain in DFT. Band edges are those of the unstrained bulk crystals in HSE06, plus any spin–orbit shift from r²SCAN in VASP, lined up by the atoms' potentials in each slab's middle, and followed to the interface along any field there.", "check_against_measurements": {"summary": "The barriers were compared with published measurements on 249 pairs, whatever face was measured and with a pair's two barriers related by its measured gap, and were 0.45 eV off for electrons and 0.53 for holes (root mean square), with the largest misses on wide gaps. Their differences between two substrates under one metal beat predicting none, though for electrons only narrowly without the gaps of over 5 eV, but those between two metals on one substrate didn't: they were 0.44 eV off against 0.38, though 70% of those measured at 0.2 eV or more had the right sign. The works were compared with those of 62 pairs, mostly from liquid drops on ceramics or glass and then raised by 28% (the median by which the solid metals' calculated surface energies exceed their liquids' measured surface tensions), and were 0.76 J/m² too high on average, most of all on nitrides, SiC and diamond, and their differences were worse than predicting none (1.04 against 0.54 J/m²). The dipole is unchecked. Where two metals' barriers were calculated to differ by 0.65 eV or more, the measured difference was typically a third of that, so a ranking of metals is the calculation's, and may not hold in real contacts. The 25 electron barriers that were calculated at 0.6 eV or less, with 1.5 eV or more for holes, were 0.5 eV too low on average. About a fifth of the library was added after this comparison: most of its magnets, ordered alloys and semimetals, every crystal of over 24 atoms, and those with Pr, Nd or a noble gas. Eleven electron barriers with those metals, seven of them Cr's, were then 0.77 eV off, or 0.43 without Cr on BN, which was 2.2 eV too low. Three more were stopped unfinished.", "properties": {"electron barrier": {"bar": "missed, with an error in a change of substrate of 0.63 eV, against a bar of 0.40 and 1.31 for predicting no change", "least_change_taken_as_resolved": "0.65 eV"}, "hole barrier": {"bar": "missed, with an error in a change of substrate of 0.80 eV, against a bar of 0.40 and 1.71 for predicting no change", "least_change_taken_as_resolved": "0.8 eV"}}, "failed": {"a barrier's change between two metals on one substrate": "an error of 0.44 eV, against a bar of 0.40 and 0.38 for predicting no change", "work of separation": "an error in a change of 1.04 J/m², against a bar of 0.45 and 0.54 for predicting no change"}}, "known_limit": "Against measurements of liquid metals on crystals with a gap, this method's works of separation did worse than predicting no change. They are those of ideal, clean faces, and can be many times the measured ones, above all on diamond, SiC and nitrides. Our DFT code often warns that a k-mesh, which is shifted off Γ, lacks the crystal's symmetry. For 107 bulk crystals with that warning, the HSE06 gaps were within 0.1 eV of VASP's. Its effect on the slabs is untested.", "warnings": ["Nothing tests how far the two crystals would react in time, or whether this interface could be grown. Other faces, endings or oxygen contents can give very different values."], "caution": "Some of these results are doubtful; see the notes after them.", "substrate": {"formula": "CuCl", "space_group": "F-43m", "lattice_lengths_A": [5.329, 5.329, 5.329], "face": "(110)", "cells_in_the_ending": 1, "outer_planes_before_relaxing": "CuCl, CuCl at 1.9 Å", "on_the_relaxed_bare_face": "each element's outermost atom lies at a depth of 0.0 Å for Cl and 1.1 Å for Cu", "hse06_gap_eV": 2.36, "r2scan_rvv10_gap_without_spin_orbit_coupling_eV": 0.94, "spin_orbit_coupling_included": true, "bare_ionisation_energy_eV": 5.86, "bare_electron_affinity_eV": 3.5}, "film": {"formula": "LaCd", "space_group": "Pm-3m", "lattice_lengths_A": [3.905, 3.905, 3.905], "face": "(110)", "cells_in_the_ending": 1, "outer_planes_before_relaxing": "LaCd, LaCd at 2.8 Å", "on_the_relaxed_bare_face": "each element's outermost atom lies at a depth of 0.0 Å for La and 0.4 Å for Cd", "note": "The lattice lengths are the unstrained crystal's, and the bare levels the strained film's.", "bare_work_function_eV": 3.13}, "fit": "1 cell of LaCd(110) on 1 of CuCl(110), with [001] along [1-10], in 20.1 Å² and 34 atoms; the film is strained by −3.5% and −3.5% in the plane and +3.7% along its normal", "values": {"electron_barrier_eV": 0.45, "hole_barrier_eV": 1.91, "work_of_separation_J_per_m2": 1.68, "shortest_distance_across_A": 2.67, "interface_dipole_eV": -0.83}, "standard_errors": {"electron_barrier_eV": 0.2, "hole_barrier_eV": 0.2, "interface_dipole_eV": 0.2}, "definitions": {"electron_barrier_eV": "The substrate's conduction edge less the Fermi level.", "hole_barrier_eV": "The Fermi level less the substrate's valence edge.", "work_of_separation_J_per_m2": "The energy to part the interface into two relaxed slabs, with the film still strained.", "shortest_distance_across_A": "The shortest distance between an atom of the substrate and one of the film.", "interface_dipole_eV": "How far joining raises the film's levels against the substrate's, from where a common vacuum level puts them.", "standard_errors": "Rough allowances for tied endings, a field in a slab, charge in r²SCAN's bands or a semimetal's gap on the k-mesh. They aren't statistical, and leave out the method's own error."}, "search": ["the learned potential PET-MAD, with D3's dispersion, relaxed 32 placings, and has a work of separation of 1.65 J/m² for this one", "CuCl ends, before relaxing and in one cell of its face, in CuCl, CuCl at 1.9 Å", "LaCd ends, before relaxing and in one cell of its face, in LaCd, LaCd at 2.8 Å"], "other_endings": [], "bonding": "shortest distance across 2.67 Å (Cd–Cu, the film's atom first); contacts within 1.17 times their covalent radii and 0.7 Å of both atoms' shortest: Cd–Cu 10.0 per nm² at 2.67–2.72 Å, La–Cl 10.0 per nm² at 2.90–2.93 Å, La–Cu 10.0 per nm² at 2.92–2.96 Å", "structure": {"cell_A": [[3.768, 0.0, 0.0], [0.0, 5.329, 0.0], [0.0, 0.0, 48.0]], "symbols": "Cu Cl Cu Cl Cu Cl Cu Cl Cu Cl Cu Cl Cu Cl Cu Cl Cu Cl Cu Cl Cu Cl Cu Cl La Cd La Cd La Cd La Cd La Cd", "substrate_atoms": 24, "positions_from_the_learned_potential_A": [[1.9, 2.87, 7.81], [0.01, 3.62, 6.74], [0.02, 4.48, 8.78], [1.89, 0.84, 8.88], [1.88, 2.54, 10.35], [3.77, 3.78, 10.92], [0.0, 0.0, 12.6], [1.88, 1.33, 12.6], [1.88, 2.66, 14.49], [0.0, 4.0, 14.49], [0.0, 0.0, 16.37], [1.88, 1.33, 16.37], [1.88, 2.66, 18.26], [0.0, 4.0, 18.26], [0.0, 0.0, 20.14], [1.88, 1.33, 20.14], [1.88, 2.66, 22.02], [0.0, 4.0, 22.02], [3.07, 4.92, 23.98], [1.54, 1.22, 23.79], [2.1, 2.84, 25.22], [0.14, 4.01, 25.89], [3.76, 4.29, 28.19], [2.0, 1.37, 27.29], [0.05, 1.68, 41.26], [1.94, 4.34, 40.87], [0.05, 4.34, 38.15], [1.94, 1.67, 38.53], [0.05, 1.67, 35.44], [1.94, 4.34, 35.44], [0.05, 4.31, 32.75], [1.95, 1.65, 32.25], [0.1, 1.65, 29.43], [1.94, 4.3, 30.13]], "relaxed_positions_A": [[1.9, 2.87, 7.81], [0.01, 3.62, 6.74], [0.02, 4.48, 8.78], [1.89, 0.84, 8.88], [1.88, 2.54, 10.35], [3.77, 3.78, 10.92], [0.0, 0.0, 12.6], [1.88, 1.33, 12.6], [1.88, 2.66, 14.49], [0.0, 4.0, 14.49], [0.0, 0.0, 16.37], [1.88, 1.33, 16.37], [1.88, 2.66, 18.26], [0.0, 4.0, 18.26], [0.0, 0.0, 20.14], [1.88, 1.33, 20.14], [1.88, 2.66, 22.02], [0.0, 4.0, 22.02], [3.08, 4.93, 24.01], [1.55, 1.23, 23.79], [2.14, 2.78, 25.32], [0.17, 4.0, 25.87], [3.8, 4.28, 28.22], [2.01, 1.34, 27.26], [0.08, 1.65, 41.33], [1.96, 4.32, 40.94], [0.07, 4.31, 38.21], [1.96, 1.65, 38.6], [0.08, 1.65, 35.51], [1.96, 4.31, 35.51], [0.07, 4.3, 32.83], [1.96, 1.64, 32.27], [0.1, 1.64, 29.46], [1.96, 4.29, 30.15]], "largest_force_eV_per_A": 0.016}, "notes_on_the_results": {"warnings": ["The Fermi level has reached r²SCAN's own conduction band, whose carriers hold it back, so the barriers are less sure. The edges are read just behind the relaxed atoms.", "The crystals have begun to react or mix, and the values include that. These atoms have lost at least half of their shortest bonds to their own crystal, and are bonded to the other: 1 Cu of CuCl (from Cl to Cd) and 1 Cl of CuCl (from Cu to La).", "In the joined cell, through much of the slab of LaCd, some distances between neighbours have changed by about 0.3 Å beyond any strain, so it may no longer have the structure that is named."]}, "run_times": ["structure search with the learned potential PET-MAD and D3 (34 atoms): 96 s on 16 vCPUs (AMD EPYC).", "r²SCAN+rVV10 potentials and edges of a bulk crystal in our DFT code (2 atoms): 4 s on 16 vCPUs (AMD EPYC).", "HSE06 band edges of a bulk crystal in our DFT code (2 atoms): 5 s on 16 vCPUs (AMD EPYC).", "r²SCAN+rVV10 relaxation of a slab in our DFT code, 3 runs (10 to 34 atoms): 22 to 73 s each on 16 vCPUs (AMD EPYC).", "r²SCAN+rVV10 single point of a slab in our DFT code, 3 runs (10 to 34 atoms): 11 to 81 s each on 16 vCPUs (AMD EPYC)."]}